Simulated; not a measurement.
{"material": "P2₁ HfZrO₄(102) [ferroelectric hafnia (210)] on Pnnm RuP₂(010)", "family": "junctions of semiconductors and insulators", "design": {"substrate": "RuP2", "film": "HfZrO4 P2_1", "fit": 1}, "method": "One abrupt interface between two stoichiometric slabs in vacuum, at 0 K, with the film strained to the substrate. Indices are on the axes of each space group's standard setting. Each crystal was relaxed beforehand in r²SCAN+rVV10 in VASP. The learned potential PET-MAD ranked its faces and endings, and with D3 chose the arrangement, and but for magnetic metals and some other magnets set the film's thinning and inner displacements and each slab's far face, which DFT holds as they are. r²SCAN+rVV10 in our DFT code (PAW, 480 eV, dipole correction) relaxed up to 6 Å on each side of the interface, and the same atoms of each slab alone, for up to three pairs of endings. The values are those of the pair with the highest work of separation less the cost of its two cuts, which is the potential's less what the bare slabs gain in DFT. Band edges are those of the unstrained bulk crystals in HSE06, plus any spin–orbit shift from r²SCAN in VASP, lined up by the atoms' potentials in each slab's middle, and followed to the interface along any field there.", "check_against_measurements": {"summary": "The valence offsets were compared with published measurements on 103 pairs, whatever face was measured, and the conduction offsets on 40, many of them derived from measured gaps. They were 0.91 and 0.93 eV off (root mean square). Half of the valence offsets were within 0.38 eV, but 19 missed by over 1 eV, and the worst by 3.9 eV. Sorted afterwards, those with a face that is said to be made neutral by a partly filled plane, or with a warning of a field, did no better than predicting no change, and those with a gap of over 6 eV were about 1.2 eV off. The work and the dipole are unchecked. About a fifth of the library was added after this comparison: most of its magnets, ordered alloys and semimetals, every crystal of over 24 atoms, and those with Pr, Nd or a noble gas.", "properties": {"valence offset": {"bar": "missed, with a mean error in a change of 0.92 eV, against a bar of 0.35 and 1.76 for predicting no change", "least_change_taken_as_resolved": "0.95 eV"}, "conduction offset": {"bar": "missed, with a mean error in a change of 0.70 eV, against a bar of 0.35 and 1.42 for predicting no change", "least_change_taken_as_resolved": "0.95 eV"}}}, "warnings": ["HfZrO₄ is a small ordered cell, which stands for a crystal whose mixed atoms are usually disordered. Its gap and band edges may differ from a random one's by a few tenths of an eV.", "Nothing tests how far the two crystals would react in time, or whether this interface could be grown. Other faces, endings or oxygen contents can give very different values."], "substrate": {"formula": "RuP2", "space_group": "Pnnm", "lattice_lengths_A": [5.105, 5.891, 2.889], "face": "(010)", "cells_in_the_ending": 1, "outer_planes_before_relaxing": "P, Ru at 0.7 Å, P at 1.5 Å, P at 2.9 Å", "on_the_relaxed_bare_face": "each element's outermost atom lies at a depth of 0.0 Å for P and 0.9 Å for Ru", "hse06_gap_eV": 1.05, "r2scan_rvv10_gap_without_spin_orbit_coupling_eV": 0.61, "spin_orbit_coupling_included": true, "bare_ionisation_energy_eV": 6.23, "bare_electron_affinity_eV": 5.18}, "film": {"formula": "HfZrO4", "space_group": "P2_1", "lattice_lengths_A": [5.039, 5.06, 5.247], "face": "(102)", "cells_in_the_ending": 1, "outer_planes_before_relaxing": "ZrO, HfO₂ at 0.4 Å, O₃ at 0.9 Å, HfO at 1.3 Å", "on_the_relaxed_bare_face": "each element's outermost atom lies at a depth of 0.0 Å for O, 0.7 Å for Hf and 0.8 Å for Zr", "note": "The lattice lengths are the unstrained crystal's, and the bare levels the strained film's.", "hse06_gap_eV": 5.72, "r2scan_rvv10_gap_without_spin_orbit_coupling_eV": 4.6, "spin_orbit_coupling_included": true, "bare_ionisation_energy_eV": 7.7, "bare_electron_affinity_eV": 1.98}, "fit": "1 cell of HfZrO₄(102) on 4 of RuP₂(010), with [010] along [100], in 59.0 Å² and 192 atoms; the film is strained by +1.7% and +0.9% in the plane and −0.7% along its normal", "values": {"valence_offset_eV": -1.86, "conduction_offset_eV": 2.81, "work_of_separation_J_per_m2": 1.27, "shortest_distance_across_A": 2.25, "interface_dipole_eV": -0.39, "alignment": "straddling (type I), with the lower conduction edge in RuP₂ and the higher valence edge in RuP₂"}, "standard_errors": {}, "definitions": {"valence_offset_eV": "The film's valence edge less the substrate's.", "conduction_offset_eV": "The film's conduction edge less the substrate's.", "work_of_separation_J_per_m2": "The energy to part the interface into two relaxed slabs, with the film still strained.", "shortest_distance_across_A": "The shortest distance between an atom of the substrate and one of the film.", "interface_dipole_eV": "How far joining raises the film's levels against the substrate's, from where a common vacuum level puts them."}, "search": ["the learned potential PET-MAD, with D3's dispersion, relaxed 32 placings, and has a work of separation of 1.41 J/m² for this one", "RuP₂ ends, before relaxing and in one cell of its face, in P, Ru at 0.7 Å, P at 1.5 Å, P at 2.9 Å", "HfZrO₄ ends, before relaxing and in one cell of its face, in ZrO, HfO₂ at 0.4 Å, O₃ at 0.9 Å, HfO at 1.3 Å", "HfZrO₄'s indices are on its ordered cell's axes, and its (102) is the (210) face of its parent ferroelectric hafnia", "HfZrO₄ is chiral, and the search may have laid it in either hand"], "other_endings": [], "bonding": "shortest distance across 2.25 Å (O–Ru, the film's atom first); contacts within 1.17 times their covalent radii and 0.7 Å of both atoms' shortest: O–Ru 3.4 per nm² at 2.25–2.27 Å, Zr–P 3.4 per nm² at 2.64–3.29 Å, Hf–P 3.4 per nm² at 2.72–2.98 Å", "structure": {"cell_A": [[0.0, 5.105, 0.0], [-11.556, 0.0, 0.0], [0.0, 0.0, 56.0]], "symbols": "P Ru P P Ru P P Ru P P Ru P P Ru P P Ru P P Ru P P Ru P P Ru P P Ru P P Ru P P Ru P P Ru P P Ru P P Ru P P Ru P P Ru P P Ru P P Ru P P Ru P P Ru P P Ru P P Ru P P Ru P P Ru P P Ru P P Ru P P Ru P P Ru P P Ru P P Ru P P Ru P O Zr Hf O O O O O O Hf Zr O O Zr Hf O O O O O O Hf Zr O O Zr Hf O O O O O O Hf Zr O O Zr Hf O O O O O O Hf Zr O O Zr Hf O O O O O O Hf Zr O O Zr Hf O O O O O O Hf Zr O O Zr Hf O O O O O O Hf Zr O O Zr Hf O O O O O O Hf Zr O", "substrate_atoms": 96, "positions_from_the_learned_potential_A": [[-8.67, 4.3, 7.3], [-7.22, 2.59, 8.09], [-8.67, 0.86, 8.75], [-7.22, 3.39, 10.19], [-8.67, 0.0, 10.96], [-7.22, 1.72, 11.67], [-8.67, 4.28, 13.14], [-7.22, 2.55, 13.88], [-8.67, 0.83, 14.63], [-7.22, 3.38, 16.09], [-8.67, 0.0, 16.83], [-7.22, 1.72, 17.57], [-8.67, 4.28, 19.03], [-7.22, 2.55, 19.78], [-8.67, 0.83, 20.52], [-7.22, 3.38, 21.98], [-8.67, 0.0, 22.72], [-7.22, 1.72, 23.47], [-8.66, 4.29, 24.95], [-7.23, 2.56, 25.67], [-8.66, 0.84, 26.45], [-7.23, 3.42, 27.86], [-8.66, 0.11, 28.59], [-7.19, 1.81, 29.35], [-5.78, 4.3, 7.3], [-4.34, 2.59, 8.09], [-5.78, 0.86, 8.75], [-4.33, 3.39, 10.19], [-5.78, 0.0, 10.96], [-4.33, 1.72, 11.67], [-5.78, 4.28, 13.14], [-4.33, 2.55, 13.88], [-5.78, 0.83, 14.63], [-4.33, 3.38, 16.09], [-5.78, 0.0, 16.83], [-4.33, 1.72, 17.57], [-5.78, 4.28, 19.03], [-4.33, 2.55, 19.78], [-5.78, 0.83, 20.52], [-4.33, 3.38, 21.98], [-5.78, 0.0, 22.72], [-4.33, 1.72, 23.47], [-5.79, 4.28, 24.92], [-4.34, 2.56, 25.65], [-5.8, 0.83, 26.41], [-4.33, 3.46, 27.8], [-5.78, 0.05, 28.55], [-4.3, 1.8, 29.16], [-2.89, 4.3, 7.3], [-1.45, 2.59, 8.09], [-2.89, 0.86, 8.75], [-1.44, 3.39, 10.19], [-2.89, 0.0, 10.96], [-1.44, 1.72, 11.67], [-2.89, 4.28, 13.14], [-1.44, 2.55, 13.88], [-2.89, 0.83, 14.63], [-1.44, 3.38, 16.09], [-2.89, 0.0, 16.83], [-1.44, 1.72, 17.57], [-2.89, 4.28, 19.03], [-1.44, 2.55, 19.78], [-2.89, 0.83, 20.52], [-1.44, 3.38, 21.98], [-2.89, 0.0, 22.72], [-1.44, 1.72, 23.47], [-2.89, 4.27, 24.92], [-1.45, 2.55, 25.66], [-2.89, 0.84, 26.39], [-1.45, 3.41, 27.85], [-2.88, 0.07, 28.49], [-1.46, 1.79, 29.3], [-0.0, 4.3, 7.3], [-10.11, 2.59, 8.09], [-11.56, 0.86, 8.75], [-10.11, 3.39, 10.19], [-11.55, 0.0, 10.96], [-10.11, 1.72, 11.67], [0.0, 4.28, 13.14], [-10.11, 2.55, 13.88], [0.0, 0.83, 14.63], [-10.11, 3.38, 16.09], [0.0, 0.0, 16.83], [-10.11, 1.72, 17.57], [0.0, 4.28, 19.03], [-10.11, 2.55, 19.78], [0.0, 0.83, 20.52], [-10.11, 3.38, 21.98], [0.0, 0.0, 22.72], [-10.11, 1.72, 23.47], [-11.55, 4.28, 24.92], [-10.11, 2.57, 25.65], [-11.55, 0.83, 26.41], [-10.11, 3.44, 27.82], [-0.03, 0.06, 28.54], [-10.14, 1.8, 29.22], [-2.81, 1.8, 48.7], [-4.16, 2.98, 47.89], [-9.97, 1.06, 48.01], [-8.44, 2.09, 48.67], [-0.06, 2.26, 47.94], [-0.15, 4.89, 47.75], [-5.8, 1.87, 47.74], [-5.84, 4.39, 47.65], [-9.19, 4.42, 47.34], [-7.48, 3.22, 47.32], [-1.7, 1.02, 47.22], [-2.96, 4.37, 47.02], [-9.76, 1.85, 46.22], [-11.14, 3.55, 46.33], [-5.57, 0.7, 46.06], [-3.66, 1.88, 46.19], [-7.2, 2.05, 45.66], [-7.23, 4.63, 45.42], [-1.11, 2.24, 45.52], [-1.15, 4.79, 45.32], [-4.74, 4.16, 45.02], [-2.81, 3.53, 45.0], [-8.78, 0.84, 44.68], [-9.99, 4.23, 44.72], [-5.35, 1.57, 44.02], [-6.47, 3.37, 43.92], [-0.88, 0.92, 43.66], [-10.55, 1.65, 43.66], [-2.63, 2.17, 43.37], [-2.71, 4.73, 43.2], [-8.08, 2.18, 43.18], [-8.16, 4.73, 43.01], [-0.25, 4.19, 42.72], [-9.89, 3.46, 42.72], [-4.26, 0.91, 42.43], [-5.4, 4.18, 42.4], [-0.83, 1.64, 41.67], [-1.99, 3.46, 41.63], [-7.92, 0.91, 41.35], [-6.0, 1.64, 41.35], [-9.64, 2.17, 41.06], [-9.72, 4.73, 40.89], [-3.54, 2.18, 40.87], [-3.62, 4.73, 40.7], [-7.26, 4.19, 40.41], [-5.35, 3.46, 40.41], [-11.27, 0.91, 40.12], [-0.85, 4.18, 40.09], [-7.84, 1.64, 39.36], [-9.0, 3.46, 39.32], [-3.37, 0.91, 39.04], [-1.46, 1.64, 39.04], [-5.1, 2.17, 38.75], [-5.17, 4.73, 38.58], [-10.55, 2.18, 38.56], [-10.63, 4.73, 38.39], [-2.71, 4.19, 38.1], [-0.8, 3.46, 38.1], [-6.72, 0.91, 37.81], [-7.86, 4.18, 37.78], [-3.3, 1.64, 37.05], [-4.45, 3.46, 37.01], [-10.38, 0.91, 36.73], [-8.47, 1.64, 36.73], [-0.55, 2.17, 36.44], [-0.62, 4.73, 36.27], [-6.0, 2.18, 36.25], [-6.11, 4.72, 36.02], [-9.7, 4.24, 35.73], [-7.83, 3.45, 35.77], [-2.23, 0.87, 35.52], [-3.38, 4.18, 35.43], [-10.27, 1.7, 34.74], [-11.48, 3.42, 34.73], [-5.89, 0.96, 34.42], [-3.98, 1.67, 34.45], [-7.55, 2.17, 34.17], [-7.61, 4.73, 33.8], [-1.48, 2.14, 34.05], [-1.53, 4.67, 33.75], [-5.05, 4.43, 33.19], [-3.18, 3.34, 33.4], [-9.18, 0.93, 33.18], [-10.51, 4.36, 33.15], [-5.77, 1.81, 32.42], [-6.98, 3.51, 32.16], [-1.24, 0.75, 32.1], [-11.08, 1.83, 32.19], [-2.91, 1.88, 31.96], [-2.89, 4.47, 31.59], [-8.6, 2.31, 31.88], [-8.65, 4.75, 31.24], [-0.25, 4.65, 30.68], [-10.26, 3.51, 31.31], [-4.51, 0.54, 31.46], [-5.89, 4.38, 30.64]], "relaxed_positions_A": [[-8.67, 4.3, 7.3], [-7.22, 2.59, 8.09], [-8.67, 0.86, 8.75], [-7.22, 3.39, 10.19], [-8.67, 0.0, 10.96], [-7.22, 1.72, 11.67], [-8.67, 4.28, 13.14], [-7.22, 2.55, 13.88], [-8.67, 0.83, 14.63], [-7.22, 3.38, 16.09], [-8.67, 0.0, 16.83], [-7.22, 1.72, 17.57], [-8.67, 4.28, 19.03], [-7.22, 2.55, 19.78], [-8.67, 0.83, 20.52], [-7.22, 3.38, 21.98], [-8.67, 0.0, 22.72], [-7.22, 1.72, 23.47], [-8.66, 4.28, 24.94], [-7.23, 2.55, 25.67], [-8.66, 0.83, 26.46], [-7.24, 3.39, 27.88], [-8.66, 0.09, 28.6], [-7.2, 1.79, 29.39], [-5.78, 4.3, 7.3], [-4.34, 2.59, 8.09], [-5.78, 0.86, 8.75], [-4.33, 3.39, 10.19], [-5.78, 0.0, 10.96], [-4.33, 1.72, 11.67], [-5.78, 4.28, 13.14], [-4.33, 2.55, 13.88], [-5.78, 0.83, 14.63], [-4.33, 3.38, 16.09], [-5.78, 0.0, 16.83], [-4.33, 1.72, 17.57], [-5.78, 4.28, 19.03], [-4.33, 2.55, 19.78], [-5.78, 0.83, 20.52], [-4.33, 3.38, 21.98], [-5.78, 0.0, 22.72], [-4.33, 1.72, 23.47], [-5.79, 4.27, 24.92], [-4.34, 2.56, 25.65], [-5.79, 0.83, 26.43], [-4.34, 3.45, 27.81], [-5.79, 0.04, 28.54], [-4.33, 1.79, 29.21], [-2.89, 4.3, 7.3], [-1.45, 2.59, 8.09], [-2.89, 0.86, 8.75], [-1.44, 3.39, 10.19], [-2.89, 0.0, 10.96], [-1.44, 1.72, 11.67], [-2.89, 4.28, 13.14], [-1.44, 2.55, 13.88], [-2.89, 0.83, 14.63], [-1.44, 3.38, 16.09], [-2.89, 0.0, 16.83], [-1.44, 1.72, 17.57], [-2.89, 4.28, 19.03], [-1.44, 2.55, 19.78], [-2.89, 0.83, 20.52], [-1.44, 3.38, 21.98], [-2.89, 0.0, 22.72], [-1.44, 1.72, 23.47], [-2.88, 4.26, 24.92], [-1.44, 2.55, 25.67], [-2.89, 0.84, 26.41], [-1.43, 3.4, 27.87], [-2.88, 0.06, 28.5], [-1.43, 1.76, 29.35], [-0.0, 4.3, 7.3], [-10.11, 2.59, 8.09], [-11.56, 0.86, 8.75], [-10.11, 3.39, 10.19], [-11.55, 0.0, 10.96], [-10.11, 1.72, 11.67], [0.0, 4.28, 13.14], [-10.11, 2.55, 13.88], [0.0, 0.83, 14.63], [-10.11, 3.38, 16.09], [0.0, 0.0, 16.83], [-10.11, 1.72, 17.57], [0.0, 4.28, 19.03], [-10.11, 2.55, 19.78], [0.0, 0.83, 20.52], [-10.11, 3.38, 21.98], [0.0, 0.0, 22.72], [-10.11, 1.72, 23.47], [-11.55, 4.27, 24.92], [-10.11, 2.57, 25.65], [-11.55, 0.82, 26.42], [-10.1, 3.43, 27.82], [-0.02, 0.05, 28.54], [-10.13, 1.8, 29.25], [-2.81, 1.8, 48.75], [-4.16, 2.98, 47.94], [-9.97, 1.05, 48.06], [-8.44, 2.09, 48.71], [-0.06, 2.26, 47.99], [-0.15, 4.89, 47.8], [-5.8, 1.87, 47.78], [-5.84, 4.38, 47.7], [-9.19, 4.41, 47.39], [-7.48, 3.22, 47.37], [-1.7, 1.01, 47.26], [-2.96, 4.36, 47.07], [-9.76, 1.84, 46.27], [-11.14, 3.55, 46.38], [-5.57, 0.7, 46.11], [-3.66, 1.88, 46.23], [-7.2, 2.05, 45.71], [-7.23, 4.63, 45.47], [-1.11, 2.24, 45.57], [-1.15, 4.79, 45.36], [-4.74, 4.16, 45.07], [-2.81, 3.53, 45.05], [-8.78, 0.84, 44.73], [-9.99, 4.23, 44.76], [-5.35, 1.57, 44.07], [-6.47, 3.37, 43.97], [-0.88, 0.92, 43.71], [-10.55, 1.65, 43.71], [-2.63, 2.17, 43.42], [-2.71, 4.73, 43.24], [-8.08, 2.18, 43.22], [-8.16, 4.73, 43.05], [-0.25, 4.19, 42.77], [-9.89, 3.45, 42.77], [-4.26, 0.91, 42.47], [-5.4, 4.18, 42.45], [-0.83, 1.63, 41.71], [-1.99, 3.46, 41.68], [-7.92, 0.9, 41.39], [-6.0, 1.64, 41.39], [-9.64, 2.17, 41.11], [-9.72, 4.73, 40.93], [-3.54, 2.18, 40.91], [-3.62, 4.73, 40.74], [-7.26, 4.19, 40.46], [-5.35, 3.45, 40.46], [-11.27, 0.91, 40.16], [-0.85, 4.18, 40.14], [-7.84, 1.63, 39.4], [-9.0, 3.46, 39.37], [-3.37, 0.9, 39.08], [-1.46, 1.64, 39.08], [-5.1, 2.17, 38.8], [-5.17, 4.73, 38.62], [-10.55, 2.18, 38.6], [-10.63, 4.73, 38.43], [-2.71, 4.19, 38.15], [-0.8, 3.45, 38.15], [-6.72, 0.91, 37.85], [-7.86, 4.18, 37.83], [-3.3, 1.63, 37.09], [-4.45, 3.46, 37.06], [-10.38, 0.9, 36.77], [-8.47, 1.64, 36.77], [-0.55, 2.17, 36.49], [-0.63, 4.73, 36.31], [-6.0, 2.18, 36.29], [-6.12, 4.72, 36.06], [-9.7, 4.24, 35.78], [-7.83, 3.45, 35.81], [-2.23, 0.86, 35.56], [-3.38, 4.17, 35.48], [-10.27, 1.69, 34.79], [-11.49, 3.42, 34.77], [-5.9, 0.97, 34.47], [-3.98, 1.67, 34.5], [-7.56, 2.17, 34.23], [-7.61, 4.74, 33.83], [-1.49, 2.15, 34.1], [-1.54, 4.67, 33.8], [-5.05, 4.44, 33.24], [-3.18, 3.34, 33.44], [-9.18, 0.93, 33.22], [-10.53, 4.38, 33.19], [-5.75, 1.84, 32.48], [-6.98, 3.52, 32.18], [-1.23, 0.74, 32.14], [-11.1, 1.85, 32.25], [-2.91, 1.86, 32.02], [-2.89, 4.46, 31.63], [-8.61, 2.33, 31.93], [-8.67, 4.76, 31.28], [-0.24, 4.64, 30.73], [-10.27, 3.51, 31.36], [-4.51, 0.54, 31.53], [-5.9, 4.41, 30.68]], "largest_force_eV_per_A": 0.053}, "run_times": ["structure search with the learned potential PET-MAD and D3 (192 atoms): 377 s on 16 vCPUs (AMD EPYC).", "r²SCAN+rVV10 potentials and edges of a bulk crystal in our DFT code, 2 runs (6 to 12 atoms): 6 to 9 s each on 16 vCPUs (AMD EPYC).", "HSE06 band edges of a bulk crystal in our DFT code, 2 runs (6 to 12 atoms): 5 to 15 s each on 16 vCPUs (AMD EPYC, Intel Xeon).", "r²SCAN+rVV10 relaxation of a slab in our DFT code, 3 runs (96 to 192 atoms): 215 to 928 s each on 16 vCPUs (Intel Xeon).", "r²SCAN+rVV10 single point of a slab in our DFT code, 3 runs (96 to 192 atoms): 52 to 291 s each on 16 vCPUs (Intel Xeon)."]}